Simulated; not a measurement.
{"series": "added HCl, on GaN(0001), with NH₂ on three in four of the top Ga atoms and NH₃ on the rest", "what_changes": "the coverage", "about": "These values are gathered from the members' own records, and the series may have further members that aren't given here. A pair of members is compared in the methods that have both. The methods disagree on it if two put it in opposite orders, each by more than any stated margin, and it's otherwise too close to tell if one is within that margin. Signs are counted likewise. A percentage is null where the mean size is within the margin. Agreement between methods doesn't show that they're right.", "quantities": [{"quantity": "the mean energy of HCl(g) → HCl(surface, split or whole), in eV", "methods_and_checks": ["r²SCAN+rVV10, on the lowest structures that a search on learned potentials and DFT's relaxations found. A mean or a change counts from the starting surface. RPBE, rev-vdW-DF2 and HSE06 are single points on the r²SCAN+rVV10 structures and lattice, and of those only rev-vdW-DF2 has dispersion. The cell keeps the untreated lattice, so a modified layer can be strained. Energies have no zero-point, thermal or spin–orbit terms, and none is a barrier. These values haven't been checked against measurements."], "members": [{"member": "1.0 per nm², or 1/12 for each (1×1) cell of the unreconstructed face", "note": "Back bonds broken in the cell: 3. Added atoms that lie beneath a neighbour, other than H on N, O or a halogen: 0. Atoms other than H, N, O, S and halogens that lie over 1.2 Å from the starting places that they best match: 1 Ga (up to 4.7 Å; 1 lifted by over 1.5 Å, and at most 2.8). Still whole: 0 of the 1 HCl. New bonds to the starting surface's terminal groups aren't counted, though those can take part. The starting surface had 2 NH₃ more.", "r²SCAN+rVV10": -1.58, "RPBE": -1.14, "rev-vdW-DF2": -1.43, "HSE06": -1.5}, {"member": "1.9 per nm², or 1/6 for each (1×1) cell of the unreconstructed face", "note": "Back bonds broken in the cell: 3. Added atoms that lie beneath a neighbour, other than H on N, O or a halogen: 0. Atoms other than H, N, O, S and halogens that lie over 1.2 Å from the starting places that they best match: 1 Ga (up to 4.7 Å; 1 lifted by over 1.5 Å, and at most 2.7). Still whole: 0 of the 2 HCl. New bonds to the starting surface's terminal groups aren't counted, though those can take part.", "r²SCAN+rVV10": -1.59, "RPBE": -1.15, "rev-vdW-DF2": -1.46, "HSE06": -1.45}, {"member": "3.8 per nm², or 1/3 for each (1×1) cell of the unreconstructed face", "note": "Back bonds broken in the cell: 3. Added atoms that lie beneath a neighbour, other than H on N, O or a halogen: 0. Atoms other than H, N, O, S and halogens that lie over 1.2 Å from the starting places that they best match: 1 Ga (up to 4.8 Å; 1 lifted by over 1.5 Å, and at most 3.0). Still whole: 0 of the 4 HCl. New bonds to the starting surface's terminal groups aren't counted, though those can take part. Formed, and still on the surface: 2 NH₃ (1 bonded to an atom of the surface).", "r²SCAN+rVV10": -1.55, "RPBE": -1.11, "rev-vdW-DF2": -1.45, "HSE06": -1.38}, {"member": "5.7 per nm², or 1/2 for each (1×1) cell of the unreconstructed face", "note": "Back bonds broken in the cell: 9. Added atoms that lie beneath a neighbour, other than H on N, O or a halogen: 0. Atoms other than H, N, O, S and halogens that lie over 1.2 Å from the starting places that they best match: 3 Ga (up to 4.5 Å; 3 lifted by over 1.5 Å, and at most 2.6). Still whole: 0 of the 6 HCl. New bonds to the starting surface's terminal groups aren't counted, though those can take part.", "r²SCAN+rVV10": -1.61, "RPBE": -1.15, "rev-vdW-DF2": -1.5, "HSE06": -1.43}, {"member": "7.6 per nm², or 2/3 for each (1×1) cell of the unreconstructed face", "note": "Back bonds broken in the cell: 9. Added atoms that lie beneath a neighbour, other than H on N, O or a halogen: 0. Atoms other than H, N, O, S and halogens that lie over 1.2 Å from the starting places that they best match: 3 Ga (up to 4.5 Å; 3 lifted by over 1.5 Å, and at most 2.7). Still whole: 0 of the 8 HCl. New bonds to the starting surface's terminal groups aren't counted, though those can take part. The starting surface had 2 NH₃ more. Formed, and still on the surface: 2 NH₄⁺.", "r²SCAN+rVV10": -1.54, "RPBE": -1.06, "rev-vdW-DF2": -1.43, "HSE06": -1.33}], "agreement": {"margin": 0.03, "all methods": {"on_each_member's_sign": {"agree": 5, "disagree": 0}, "on_each_pair's_order": {"agree": 2, "disagree": 1, "too_close_to_tell": 7}}, "RPBE against r²SCAN+rVV10": {"on_each_member's_sign": {"agree": 5, "disagree": 0}, "on_each_pair's_order": {"agree": 5, "disagree": 0, "too_close_to_tell": 5}, "mean_difference": 0.452, "mean_absolute_difference_as_percent_of_the_mean_size": 28.7, "mean_absolute_difference_in_changes_between_members_as_percent_of_their_mean_size": 55.6}, "rev-vdW-DF2 against r²SCAN+rVV10": {"on_each_member's_sign": {"agree": 5, "disagree": 0}, "on_each_pair's_order": {"agree": 2, "disagree": 0, "too_close_to_tell": 8}, "mean_difference": 0.12, "mean_absolute_difference_as_percent_of_the_mean_size": 7.6, "mean_absolute_difference_in_changes_between_members_as_percent_of_their_mean_size": 66.7}, "HSE06 against r²SCAN+rVV10": {"on_each_member's_sign": {"agree": 5, "disagree": 0}, "on_each_pair's_order": {"agree": 5, "disagree": 0, "too_close_to_tell": 5}, "mean_difference": 0.156, "mean_absolute_difference_as_percent_of_the_mean_size": 9.9, "mean_absolute_difference_in_changes_between_members_as_percent_of_their_mean_size": 166.7}}}, {"quantity": "the rise of the vacuum level over the slab's inside, in eV", "methods_and_checks": ["r²SCAN+rVV10, on the lowest structures that a search on learned potentials and DFT's relaxations found. A mean or a change counts from the starting surface. RPBE, rev-vdW-DF2 and HSE06 are single points on the r²SCAN+rVV10 structures and lattice, and of those only rev-vdW-DF2 has dispersion. The cell keeps the untreated lattice, so a modified layer can be strained. Energies have no zero-point, thermal or spin–orbit terms, and none is a barrier. These values haven't been checked against measurements. A rebuilt layer's shift of levels depends on the structure that its search ended in, which all the methods share. In 76 such layers a second search moved it by a mean 22% (0.24 eV) in r²SCAN+rVV10, and by up to 2 eV, with a change of sign. It moved 78 plain overlayers' shifts by a mean 4%, and seven of those by 0.05 to 0.5 eV."], "members": [{"member": "1.0 per nm², or 1/12 for each (1×1) cell of the unreconstructed face", "r²SCAN+rVV10": 0.66, "RPBE": 0.66, "rev-vdW-DF2": 0.63, "HSE06": 0.69}, {"member": "1.9 per nm², or 1/6 for each (1×1) cell of the unreconstructed face", "r²SCAN+rVV10": 0.76, "RPBE": 0.77, "rev-vdW-DF2": 0.72, "HSE06": 0.79}, {"member": "3.8 per nm², or 1/3 for each (1×1) cell of the unreconstructed face", "r²SCAN+rVV10": 1.33, "RPBE": 1.34, "rev-vdW-DF2": 1.28, "HSE06": 1.38}, {"member": "5.7 per nm², or 1/2 for each (1×1) cell of the unreconstructed face", "r²SCAN+rVV10": 1.26, "RPBE": 1.28, "rev-vdW-DF2": 1.21, "HSE06": 1.3}, {"member": "7.6 per nm², or 2/3 for each (1×1) cell of the unreconstructed face", "r²SCAN+rVV10": 0.54, "RPBE": 0.57, "rev-vdW-DF2": 0.51, "HSE06": 0.56}], "agreement": {"margin": 0.03, "all methods": {"on_each_member's_sign": {"agree": 5, "disagree": 0}, "on_each_pair's_order": {"agree": 10, "disagree": 0}}, "RPBE against r²SCAN+rVV10": {"on_each_member's_sign": {"agree": 5, "disagree": 0}, "on_each_pair's_order": {"agree": 10, "disagree": 0}, "mean_difference": 0.014, "mean_absolute_difference_as_percent_of_the_mean_size": 1.5, "mean_absolute_difference_in_changes_between_members_as_percent_of_their_mean_size": 3.2}, "rev-vdW-DF2 against r²SCAN+rVV10": {"on_each_member's_sign": {"agree": 5, "disagree": 0}, "on_each_pair's_order": {"agree": 10, "disagree": 0}, "mean_difference": -0.04, "mean_absolute_difference_as_percent_of_the_mean_size": 4.4, "mean_absolute_difference_in_changes_between_members_as_percent_of_their_mean_size": 2.8}, "HSE06 against r²SCAN+rVV10": {"on_each_member's_sign": {"agree": 5, "disagree": 0}, "on_each_pair's_order": {"agree": 10, "disagree": 0}, "mean_difference": 0.034, "mean_absolute_difference_as_percent_of_the_mean_size": 3.7, "mean_absolute_difference_in_changes_between_members_as_percent_of_their_mean_size": 3.2}}}, {"quantity": "the energy to take off NH₃(g), in eV", "methods_and_checks": ["r²SCAN+rVV10. Each value is one local removal from the lowest structure that a search found, with ligands from within 5 Å. What stays behind was only relaxed, so a value is an upper bound, and can jump by several eV between members with the atom that was within reach and how well its hole heals. All the methods share those structures, so their agreement doesn't make such a jump a trend in etching. None has been checked against a measurement. RPBE, rev-vdW-DF2 and HSE06 are single points on the r²SCAN+rVV10 structures and lattice, and of those only rev-vdW-DF2 has dispersion. The cell keeps the untreated lattice, so a modified layer can be strained. Energies have no zero-point, thermal or spin–orbit terms, and none is a barrier."], "members": [{"member": "1.0 per nm², or 1/12 for each (1×1) cell of the unreconstructed face", "note": "Bonds cut: 1 N–H and 1 Ga–N. It had 2 of its 3 ligands, and took 1 from other atoms. With the rest in its lowest known form it would be 0.25 eV in r²SCAN+rVV10.", "r²SCAN+rVV10": 2.06, "RPBE": 1.01, "rev-vdW-DF2": 1.82, "HSE06": 1.65}, {"member": "1.9 per nm², or 1/6 for each (1×1) cell of the unreconstructed face", "note": "Bonds cut: none. It had 3 of its 3 ligands already.", "r²SCAN+rVV10": 0.5, "RPBE": 0.14, "rev-vdW-DF2": 0.46, "HSE06": 0.32}, {"member": "3.8 per nm², or 1/3 for each (1×1) cell of the unreconstructed face", "note": "Bonds cut: 1 Ga–N and 1 N–H. It had 2 of its 3 ligands, and took 1 from other atoms. With the rest in its lowest known form it would be 0.57 eV in r²SCAN+rVV10.", "r²SCAN+rVV10": 0.76, "RPBE": 0.22, "rev-vdW-DF2": 0.7, "HSE06": 0.58}, {"member": "5.7 per nm², or 1/2 for each (1×1) cell of the unreconstructed face", "note": "Bonds cut: 2 Ga–N and 1 N–H. It had 2 of its 3 ligands, and took 1 from other atoms.", "r²SCAN+rVV10": 2.02, "RPBE": 0.76, "rev-vdW-DF2": 1.83, "HSE06": 1.45}, {"member": "7.6 per nm², or 2/3 for each (1×1) cell of the unreconstructed face", "note": "Bonds cut: 1 Ga–N. It had 3 of its 3 ligands already.", "r²SCAN+rVV10": 1.1, "RPBE": 0.43, "rev-vdW-DF2": 1.03, "HSE06": 0.78}], "agreement": {"margin": 0.03, "all methods": {"on_each_member's_sign": {"agree": 5, "disagree": 0}, "on_each_pair's_order": {"agree": 9, "disagree": 0, "too_close_to_tell": 1}}, "RPBE against r²SCAN+rVV10": {"on_each_member's_sign": {"agree": 5, "disagree": 0}, "on_each_pair's_order": {"agree": 10, "disagree": 0}, "mean_difference": -0.776, "mean_absolute_difference_as_percent_of_the_mean_size": 60.2, "mean_absolute_difference_in_changes_between_members_as_percent_of_their_mean_size": 52.7}, "rev-vdW-DF2 against r²SCAN+rVV10": {"on_each_member's_sign": {"agree": 5, "disagree": 0}, "on_each_pair's_order": {"agree": 9, "disagree": 0, "too_close_to_tell": 1}, "mean_difference": -0.12, "mean_absolute_difference_as_percent_of_the_mean_size": 9.3, "mean_absolute_difference_in_changes_between_members_as_percent_of_their_mean_size": 12.1}, "HSE06 against r²SCAN+rVV10": {"on_each_member's_sign": {"agree": 5, "disagree": 0}, "on_each_pair's_order": {"agree": 10, "disagree": 0}, "mean_difference": -0.332, "mean_absolute_difference_as_percent_of_the_mean_size": 25.8, "mean_absolute_difference_in_changes_between_members_as_percent_of_their_mean_size": 23.1}}}, {"quantity": "the energy to take off GaCl₃(g), in eV", "methods_and_checks": ["r²SCAN+rVV10. Each value is one local removal from the lowest structure that a search found, with ligands from within 5 Å. What stays behind was only relaxed, so a value is an upper bound, and can jump by several eV between members with the atom that was within reach and how well its hole heals. All the methods share those structures, so their agreement doesn't make such a jump a trend in etching. None has been checked against a measurement. RPBE, rev-vdW-DF2 and HSE06 are single points on the r²SCAN+rVV10 structures and lattice, and of those only rev-vdW-DF2 has dispersion. The cell keeps the untreated lattice, so a modified layer can be strained. Energies have no zero-point, thermal or spin–orbit terms, and none is a barrier."], "members": [{"member": "3.8 per nm², or 1/3 for each (1×1) cell of the unreconstructed face", "note": "Bonds cut: 4 Ga–N. It had 1 of its 3 ligands, and took 2 from other atoms.", "r²SCAN+rVV10": 3.85, "RPBE": 1.69, "rev-vdW-DF2": 3.4, "HSE06": 2.9}, {"member": "5.7 per nm², or 1/2 for each (1×1) cell of the unreconstructed face", "note": "Bonds cut: 4 Ga–N. It had none of its 3 ligands, and took 3 from other atoms.", "r²SCAN+rVV10": 3.99, "RPBE": 1.12, "rev-vdW-DF2": 3.49, "HSE06": 2.66}, {"member": "7.6 per nm², or 2/3 for each (1×1) cell of the unreconstructed face", "note": "Bonds cut: 3 Ga–N. It had 1 of its 3 ligands, and took 2 from other atoms.", "r²SCAN+rVV10": 3.84, "RPBE": 0.98, "rev-vdW-DF2": 3.31, "HSE06": 2.43}], "agreement": {"margin": 0.03, "all methods": {"on_each_member's_sign": {"agree": 3, "disagree": 0}, "on_each_pair's_order": {"agree": 1, "disagree": 1, "too_close_to_tell": 1}}, "RPBE against r²SCAN+rVV10": {"on_each_member's_sign": {"agree": 3, "disagree": 0}, "on_each_pair's_order": {"agree": 1, "disagree": 1, "too_close_to_tell": 1}, "mean_difference": -2.63, "mean_absolute_difference_as_percent_of_the_mean_size": 67.6, "mean_absolute_difference_in_changes_between_members_as_percent_of_their_mean_size": 473.3}, "rev-vdW-DF2 against r²SCAN+rVV10": {"on_each_member's_sign": {"agree": 3, "disagree": 0}, "on_each_pair's_order": {"agree": 2, "disagree": 0, "too_close_to_tell": 1}, "mean_difference": -0.493, "mean_absolute_difference_as_percent_of_the_mean_size": 12.7, "mean_absolute_difference_in_changes_between_members_as_percent_of_their_mean_size": 53.3}, "HSE06 against r²SCAN+rVV10": {"on_each_member's_sign": {"agree": 3, "disagree": 0}, "on_each_pair's_order": {"agree": 1, "disagree": 1, "too_close_to_tell": 1}, "mean_difference": -1.23, "mean_absolute_difference_as_percent_of_the_mean_size": 31.6, "mean_absolute_difference_in_changes_between_members_as_percent_of_their_mean_size": 306.7}}}]}